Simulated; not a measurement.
{"material": "Fm-3m NaF(100) on I4₁/amd HfSiO₄(110)", "family": "junctions of semiconductors and insulators", "design": {"substrate": "HfSiO4", "film": "NaF", "fit": 1}, "method": "One abrupt interface between two stoichiometric slabs in vacuum, at 0 K, with the film strained to the substrate. Indices are on the axes of each space group's standard setting. Each crystal was relaxed beforehand in r²SCAN+rVV10 in VASP. The learned potential PET-MAD ranked its faces and endings, and with D3 chose the arrangement, and but for magnetic metals and some other magnets set the film's thinning and inner displacements and each slab's far face, which DFT holds as they are. r²SCAN+rVV10 in our DFT code (PAW, 480 eV, dipole correction) relaxed up to 6 Å on each side of the interface, and the same atoms of each slab alone, for up to three pairs of endings. The values are those of the pair with the highest work of separation less the cost of its two cuts, which is the potential's less what the bare slabs gain in DFT. Band edges are those of the unstrained bulk crystals in HSE06, plus any spin–orbit shift from r²SCAN in VASP, lined up by the atoms' potentials in each slab's middle, and followed to the interface along any field there.", "check_against_measurements": {"summary": "The valence offsets were compared with published measurements on 103 pairs, whatever face was measured, and the conduction offsets on 40, many of them derived from measured gaps. They were 0.91 and 0.93 eV off (root mean square). Half of the valence offsets were within 0.38 eV, but 19 missed by over 1 eV, and the worst by 3.9 eV. Sorted afterwards, those with a face that is said to be made neutral by a partly filled plane, or with a warning of a field, did no better than predicting no change, and those with a gap of over 6 eV were about 1.2 eV off. The work and the dipole are unchecked. About a fifth of the library was added after this comparison: most of its magnets, ordered alloys and semimetals, every crystal of over 24 atoms, and those with Pr, Nd or a noble gas.", "properties": {"valence offset": {"bar": "missed, with a mean error in a change of 0.92 eV, against a bar of 0.35 and 1.76 for predicting no change", "least_change_taken_as_resolved": "0.95 eV"}, "conduction offset": {"bar": "missed, with a mean error in a change of 0.70 eV, against a bar of 0.35 and 1.42 for predicting no change", "least_change_taken_as_resolved": "0.95 eV"}}}, "known_limit": "Our DFT code often warns that a k-mesh, which is shifted off Γ, lacks the crystal's symmetry. For 107 bulk crystals with that warning, the HSE06 gaps were within 0.1 eV of VASP's. Its effect on the slabs is untested.", "warnings": ["Nothing tests how far the two crystals would react in time, or whether this interface could be grown. Other faces, endings or oxygen contents can give very different values."], "caution": "Some of these results are doubtful; see the notes after them.", "substrate": {"formula": "HfSiO4", "space_group": "I4_1/amd", "lattice_lengths_A": [6.557, 6.557, 5.963], "face": "(110)", "cells_in_the_ending": 1, "outer_planes_before_relaxing": "O₂, HfSi at 0.9 Å, O₂ at 1.7 Å, O₂ at 2.3 Å", "on_the_relaxed_bare_face": "each element's outermost atom lies at a depth of 0.0 Å for O, 0.8 Å for Si and 1.0 Å for Hf", "hse06_gap_eV": 7.29, "r2scan_rvv10_gap_without_spin_orbit_coupling_eV": 6.06, "spin_orbit_coupling_included": true, "bare_ionisation_energy_eV": 9.47, "bare_electron_affinity_eV": 2.18}, "film": {"formula": "NaF", "space_group": "Fm-3m", "lattice_lengths_A": [4.546, 4.546, 4.546], "face": "(100)", "cells_in_the_ending": 1, "outer_planes_before_relaxing": "NaF, NaF at 2.3 Å", "on_the_relaxed_bare_face": "each element's outermost atom lies at a depth of 0.0 Å for F and 0.0 Å for Na", "note": "The lattice lengths are the unstrained crystal's, and the bare levels the strained film's.", "hse06_gap_eV": 8.84, "r2scan_rvv10_gap_without_spin_orbit_coupling_eV": 7.39, "spin_orbit_coupling_included": false, "bare_ionisation_energy_eV": 8.34, "bare_electron_affinity_eV": -0.5}, "fit": "8 cells of NaF(100) on 3 of HfSiO₄(110), with [010] along [1-10], in 82.9 Å² and 272 atoms; the film is strained by +2.0% and −1.6% in the plane and +0.2% along its normal", "values": {"valence_offset_eV": -0.07, "conduction_offset_eV": 1.47, "work_of_separation_J_per_m2": 0.43, "shortest_distance_across_A": 2.0, "interface_dipole_eV": -1.2, "alignment": "between types I and II, as the two valence edges are nearly level"}, "standard_errors": {}, "definitions": {"valence_offset_eV": "The film's valence edge less the substrate's.", "conduction_offset_eV": "The film's conduction edge less the substrate's.", "work_of_separation_J_per_m2": "The energy to part the interface into two relaxed slabs, with the film still strained.", "shortest_distance_across_A": "The shortest distance between an atom of the substrate and one of the film.", "interface_dipole_eV": "How far joining raises the film's levels against the substrate's, from where a common vacuum level puts them."}, "search": ["the learned potential PET-MAD, with D3's dispersion, relaxed 32 placings, and has a work of separation of 0.50 J/m² for this one", "HfSiO₄ ends, before relaxing and in one cell of its face, in O₂, HfSi at 0.9 Å, O₂ at 1.7 Å, O₂ at 2.3 Å", "NaF ends, before relaxing and in one cell of its face, in NaF, NaF at 2.3 Å"], "other_endings": [], "bonding": "shortest distance across 2.00 Å (F–Hf, the film's atom first); contacts within 1.17 times their covalent radii and 0.7 Å of both atoms' shortest: F–Hf 1.2 per nm² at 2.00 Å, Na–O 6.0 per nm² at 2.37–2.50 Å", "structure": {"cell_A": [[-7.8, 5.015, 0.0], [-0.937, -10.03, 0.0], [0.0, 0.0, 50.4]], "symbols": "O O Hf Si O O O O Hf Si O O O O Hf Si O O O O Hf Si O O O O Hf Si O O O O Hf Si O O O O Hf Si O O O O Hf Si O O O O Hf Si O O O O Hf Si O O O O Hf Si O O O O Hf Si O O O O Hf Si O O O O Hf Si O O O O Hf Si O O O O Hf Si O O O O Hf Si O O O O Hf Si O O O O Hf Si O O O O Hf Si O O O O Hf Si O O O O Hf Si O O O O Hf Si O O O O Hf Si O O Na F Na F Na F Na F Na F Na F Na F Na F Na F Na F Na F Na F Na F Na F Na F Na F Na F Na F Na F Na F Na F Na F Na F Na F Na F Na F Na F Na F Na F Na F Na F Na F Na F Na F Na F Na F Na F Na F Na F Na F Na F Na F Na F Na F Na F Na F Na F Na F Na F Na F Na F Na F Na F Na F Na F Na F Na F Na F Na F Na F Na F Na F Na F Na F", "substrate_atoms": 144, "positions_from_the_learned_potential_A": [[-6.86, 1.08, 6.91], [-4.15, -1.09, 6.9], [-0.47, -5.02, 7.96], [-6.66, 2.51, 7.69], [-8.0, 2.21, 8.65], [-3.03, -2.2, 8.67], [-1.91, -4.59, 9.34], [-1.33, -0.42, 9.35], [-1.61, -2.51, 10.16], [-5.51, 0.0, 10.2], [-3.36, -3.65, 11.05], [-7.66, 3.65, 11.05], [-2.62, -1.36, 11.64], [-0.6, -3.65, 11.64], [-6.66, 2.51, 12.51], [-0.47, -5.02, 12.51], [-4.06, -0.44, 13.36], [-6.96, 0.44, 13.36], [-0.31, -2.07, 13.97], [-2.92, -2.95, 13.97], [-5.51, -0.0, 14.82], [-1.61, -2.51, 14.82], [-1.75, -1.14, 15.68], [-1.47, -3.88, 15.68], [-6.52, 1.14, 16.28], [-4.51, -1.14, 16.28], [-0.47, -5.02, 17.14], [-6.66, 2.51, 17.14], [-7.96, 2.07, 18.0], [-3.06, -2.07, 18.0], [-1.92, -4.57, 18.6], [-1.3, -0.44, 18.6], [-1.61, -2.51, 19.46], [-5.51, -0.0, 19.46], [-3.36, -3.65, 20.33], [-7.66, 3.65, 20.32], [-2.61, -1.37, 20.93], [-0.62, -3.64, 20.93], [-6.65, 2.5, 21.77], [-0.53, -5.01, 21.78], [-4.07, -0.45, 22.61], [-6.98, 0.43, 22.6], [-0.24, -2.13, 23.24], [-2.91, -2.84, 23.32], [-3.3, -4.96, 24.17], [-1.53, -2.55, 24.21], [-1.38, -1.15, 25.06], [-1.51, -3.98, 24.95], [-2.28, -8.95, 6.91], [-6.44, 3.93, 6.9], [-2.76, -0.0, 7.96], [-2.08, -7.52, 7.69], [-3.43, -7.82, 8.65], [-5.32, 2.81, 8.67], [-4.19, 0.43, 9.34], [-4.55, -5.44, 9.35], [-4.84, -7.52, 10.16], [-0.94, -10.03, 10.2], [-5.64, 1.36, 11.05], [-3.09, -6.38, 11.05], [-5.84, -6.38, 11.64], [-2.89, 1.36, 11.64], [-2.08, -7.52, 12.51], [-2.76, -0.0, 12.51], [-7.28, -5.46, 13.36], [-1.45, 0.44, 13.36], [-3.53, -7.08, 13.97], [-5.2, 2.07, 13.97], [-0.0, 0.0, 14.82], [-4.84, -7.52, 14.82], [-4.98, -6.15, 15.68], [-3.76, 1.14, 15.68], [-1.94, -8.89, 16.28], [-6.8, 3.88, 16.28], [-2.76, 0.0, 17.14], [-2.08, -7.52, 17.14], [-3.38, -7.96, 18.0], [-5.35, 2.95, 18.0], [-4.21, 0.44, 18.6], [-4.53, -5.46, 18.6], [-4.84, -7.52, 19.46], [-0.0, 0.0, 19.46], [-5.65, 1.37, 20.32], [-3.1, -6.38, 20.33], [-5.84, -6.38, 20.93], [-2.9, 1.36, 20.93], [-2.11, -7.5, 21.82], [-2.75, -0.0, 21.77], [-7.26, -5.44, 22.66], [-1.45, 0.42, 22.65], [-3.5, -7.24, 23.36], [-5.23, 2.12, 23.27], [-5.54, -0.02, 23.95], [-3.93, 2.45, 24.26], [-4.79, -6.2, 25.08], [-4.14, 1.02, 25.06], [-4.57, -3.94, 6.91], [-1.86, -6.1, 6.9], [-5.98, -5.02, 7.96], [-4.37, -2.51, 7.69], [-5.72, -2.8, 8.65], [-0.75, -7.22, 8.67], [-7.42, -4.59, 9.34], [-6.84, -0.42, 9.35], [-7.13, -2.51, 10.16], [-3.23, -5.01, 10.2], [-1.07, -8.67, 11.05], [-5.38, -1.36, 11.05], [-8.13, -1.36, 11.64], [-6.12, -3.65, 11.64], [-4.37, -2.51, 12.51], [-5.98, -5.02, 12.51], [-1.77, -5.46, 13.36], [-4.68, -4.57, 13.36], [-5.82, -2.07, 13.97], [-8.43, -2.95, 13.97], [-3.22, -5.02, 14.82], [-7.12, -2.51, 14.82], [-7.26, -1.14, 15.68], [-6.99, -3.88, 15.68], [-4.23, -3.88, 16.28], [-2.22, -6.15, 16.28], [-5.98, -5.02, 17.14], [-4.37, -2.51, 17.14], [-5.67, -2.95, 18.0], [-0.78, -7.08, 18.0], [-7.43, -4.57, 18.6], [-6.82, -0.44, 18.6], [-7.12, -2.51, 19.46], [-3.22, -5.02, 19.46], [-1.08, -8.67, 20.34], [-5.37, -1.36, 20.34], [-8.16, -1.35, 20.91], [-6.1, -3.65, 20.94], [-4.34, -2.53, 21.81], [-5.95, -5.01, 21.79], [-1.83, -5.44, 22.64], [-4.64, -4.59, 22.66], [-5.77, -2.19, 23.32], [-8.44, -2.85, 23.25], [-8.73, -5.01, 24.0], [-7.14, -2.5, 24.22], [-7.01, -1.06, 24.99], [-7.37, -3.87, 25.09], [-2.78, -3.77, 43.47], [-1.56, -1.89, 43.5], [-3.98, -5.65, 41.19], [-2.77, -3.77, 41.19], [-2.78, -3.77, 38.9], [-4.73, -2.52, 38.9], [-1.57, -1.89, 36.62], [-2.78, -3.77, 36.62], [-2.78, -3.77, 34.34], [-0.83, -5.03, 34.34], [-1.55, -1.89, 32.03], [-2.77, -3.77, 32.09], [-2.76, -3.78, 29.88], [-1.57, -1.93, 29.66], [-1.46, -1.76, 27.33], [-3.95, -3.88, 25.73], [-5.93, -4.4, 43.47], [-4.72, -2.52, 43.5], [-6.2, 3.75, 41.19], [-5.93, -4.4, 41.19], [-5.94, -4.4, 38.9], [-7.89, -3.15, 38.9], [-4.73, -2.52, 36.62], [-5.94, -4.4, 36.62], [-5.94, -4.4, 34.34], [-3.99, -5.65, 34.34], [-4.73, -2.51, 32.06], [-5.93, -4.4, 32.08], [-5.96, -4.4, 29.84], [-4.67, -2.56, 29.77], [-4.87, -2.53, 27.42], [-5.94, -4.41, 27.68], [-6.68, -1.27, 43.47], [-5.46, 0.61, 43.5], [-7.88, -3.14, 41.19], [-6.67, -1.26, 41.19], [-6.68, -1.27, 38.9], [-0.83, -5.03, 38.9], [-5.47, 0.62, 36.62], [-6.68, -1.27, 36.62], [-6.68, -1.27, 34.34], [-4.73, -2.52, 34.34], [-5.47, 0.62, 32.06], [-6.67, -1.27, 32.08], [-6.7, -1.26, 29.82], [-5.45, 0.6, 29.82], [-5.39, 0.58, 27.55], [-6.63, -1.26, 27.64], [-2.03, -6.91, 43.47], [-0.82, -5.03, 43.5], [-2.3, 1.24, 41.19], [-2.03, -6.9, 41.19], [-2.04, -6.91, 38.9], [-3.99, -5.65, 38.9], [-0.83, -5.03, 36.62], [-2.04, -6.91, 36.62], [-2.04, -6.91, 34.34], [-7.89, -3.15, 34.34], [-0.82, -5.04, 32.04], [-2.04, -6.9, 32.03], [-2.03, -6.88, 29.6], [-0.87, -5.0, 29.74], [-0.51, -5.13, 26.78], [-2.12, -6.72, 27.14], [-4.26, 2.49, 43.47], [-3.98, -5.65, 43.5], [-5.46, 0.62, 41.19], [-4.25, 2.5, 41.19], [-4.26, 2.5, 38.9], [-6.21, 3.75, 38.9], [-3.99, -5.65, 36.62], [-4.26, 2.5, 36.62], [-4.26, 2.5, 34.34], [-2.31, 1.24, 34.34], [-3.97, -5.66, 32.05], [-4.25, 2.5, 32.08], [-4.25, 2.5, 29.82], [-3.96, -5.62, 29.7], [-4.2, -5.74, 27.34], [-4.3, 2.44, 27.65], [-0.36, -0.01, 43.47], [-7.88, -3.15, 43.5], [-1.56, -1.89, 41.19], [-0.35, -0.01, 41.19], [-0.36, -0.01, 38.9], [-2.31, 1.24, 38.9], [-7.89, -3.15, 36.62], [-0.36, -0.01, 36.62], [-0.36, -0.01, 34.34], [-6.21, 3.75, 34.34], [-7.91, -3.14, 32.04], [-0.36, -0.02, 32.05], [-0.36, -0.0, 29.73], [-7.91, -3.13, 29.77], [-7.82, -3.15, 27.43], [-0.33, 0.09, 27.44], [-3.52, -0.64, 43.47], [-2.31, 1.24, 43.5], [-4.72, -2.52, 41.19], [-3.51, -0.63, 41.19], [-3.52, -0.64, 38.9], [-5.47, 0.62, 38.9], [-2.31, 1.24, 36.62], [-3.52, -0.64, 36.62], [-3.52, -0.64, 34.34], [-1.57, -1.89, 34.34], [-2.3, 1.25, 32.02], [-3.5, -0.64, 32.05], [-3.51, -0.65, 29.74], [-2.29, 1.25, 29.71], [-2.4, 1.21, 27.34], [-3.51, -0.79, 27.5], [-7.42, 1.87, 43.47], [-6.21, 3.75, 43.5], [-0.82, -5.02, 41.19], [-7.41, 1.87, 41.19], [-7.42, 1.87, 38.9], [-1.57, -1.89, 38.9], [-6.21, 3.75, 36.62], [-7.42, 1.87, 36.62], [-7.42, 1.87, 34.34], [-5.47, 0.62, 34.34], [-6.22, 3.74, 32.06], [-7.42, 1.86, 32.05], [-7.41, 1.83, 29.69], [-6.24, 3.74, 29.8], [-6.16, 3.76, 27.5], [-7.39, 1.87, 27.35]], "relaxed_positions_A": [[-6.86, 1.08, 6.91], [-4.15, -1.09, 6.9], [-0.47, -5.02, 7.96], [-6.66, 2.51, 7.69], [-8.0, 2.21, 8.65], [-3.03, -2.2, 8.67], [-1.91, -4.59, 9.34], [-1.33, -0.42, 9.35], [-1.61, -2.51, 10.16], [-5.51, 0.0, 10.2], [-3.36, -3.65, 11.05], [-7.66, 3.65, 11.05], [-2.62, -1.36, 11.64], [-0.6, -3.65, 11.64], [-6.66, 2.51, 12.51], [-0.47, -5.02, 12.51], [-4.06, -0.44, 13.36], [-6.96, 0.44, 13.36], [-0.31, -2.07, 13.97], [-2.92, -2.95, 13.97], [-5.51, 0.0, 14.82], [-1.61, -2.51, 14.82], [-1.75, -1.14, 15.68], [-1.47, -3.88, 15.68], [-6.52, 1.14, 16.28], [-4.51, -1.14, 16.28], [-0.47, -5.02, 17.14], [-6.66, 2.51, 17.14], [-7.96, 2.07, 18.0], [-3.06, -2.07, 18.0], [-1.92, -4.57, 18.6], [-1.3, -0.44, 18.6], [-1.61, -2.51, 19.46], [-5.51, 0.0, 19.46], [-3.36, -3.65, 20.32], [-7.65, 3.65, 20.32], [-2.61, -1.37, 20.91], [-0.63, -3.64, 20.92], [-6.65, 2.51, 21.77], [-0.52, -5.01, 21.78], [-4.07, -0.45, 22.6], [-6.97, 0.44, 22.59], [-0.23, -2.14, 23.26], [-2.9, -2.83, 23.3], [-3.3, -4.95, 24.16], [-1.54, -2.54, 24.21], [-1.4, -1.13, 25.05], [-1.53, -3.97, 24.97], [-2.28, -8.95, 6.91], [-6.44, 3.93, 6.9], [-2.76, -0.0, 7.96], [-2.08, -7.52, 7.69], [-3.43, -7.82, 8.65], [-5.32, 2.81, 8.67], [-4.19, 0.43, 9.34], [-4.55, -5.44, 9.35], [-4.84, -7.52, 10.16], [-0.94, -10.03, 10.2], [-5.64, 1.36, 11.05], [-3.09, -6.38, 11.05], [-5.84, -6.38, 11.64], [-2.89, 1.36, 11.64], [-2.08, -7.52, 12.51], [-2.76, 0.0, 12.51], [-7.28, -5.46, 13.36], [-1.45, 0.44, 13.36], [-3.53, -7.08, 13.97], [-5.2, 2.07, 13.97], [0.0, 0.0, 14.82], [-4.84, -7.52, 14.82], [-4.98, -6.15, 15.68], [-3.76, 1.14, 15.68], [-1.94, -8.89, 16.28], [-6.8, 3.88, 16.28], [-2.76, 0.0, 17.14], [-2.08, -7.52, 17.14], [-3.38, -7.96, 18.0], [-5.35, 2.95, 18.0], [-4.21, 0.44, 18.6], [-4.53, -5.46, 18.6], [-4.84, -7.52, 19.46], [0.0, 0.0, 19.46], [-5.65, 1.37, 20.32], [-3.1, -6.38, 20.32], [-5.83, -6.38, 20.93], [-2.9, 1.36, 20.92], [-2.11, -7.5, 21.81], [-2.75, -0.0, 21.76], [-7.26, -5.44, 22.65], [-1.44, 0.41, 22.63], [-3.5, -7.27, 23.35], [-5.24, 2.12, 23.28], [-5.53, -0.02, 23.94], [-3.92, 2.44, 24.25], [-4.77, -6.2, 25.07], [-4.12, 1.01, 25.06], [-4.57, -3.94, 6.91], [-1.86, -6.1, 6.9], [-5.98, -5.02, 7.96], [-4.37, -2.51, 7.69], [-5.72, -2.8, 8.65], [-0.75, -7.22, 8.67], [-7.42, -4.59, 9.34], [-6.84, -0.42, 9.35], [-7.13, -2.51, 10.16], [-3.23, -5.01, 10.2], [-1.07, -8.67, 11.05], [-5.38, -1.36, 11.05], [-8.13, -1.36, 11.64], [-6.12, -3.65, 11.64], [-4.37, -2.51, 12.51], [-5.98, -5.02, 12.51], [-1.77, -5.46, 13.36], [-4.68, -4.57, 13.36], [-5.82, -2.07, 13.97], [-8.43, -2.95, 13.97], [-3.22, -5.02, 14.82], [-7.12, -2.51, 14.82], [-7.26, -1.14, 15.68], [-6.99, -3.88, 15.68], [-4.23, -3.88, 16.28], [-2.22, -6.15, 16.28], [-5.98, -5.02, 17.14], [-4.37, -2.51, 17.14], [-5.67, -2.95, 18.0], [-0.78, -7.08, 18.0], [-7.43, -4.57, 18.6], [-6.82, -0.44, 18.6], [-7.12, -2.51, 19.46], [-3.22, -5.02, 19.46], [-1.08, -8.67, 20.33], [-5.37, -1.36, 20.33], [-8.15, -1.35, 20.91], [-6.1, -3.65, 20.93], [-4.34, -2.52, 21.8], [-5.96, -5.01, 21.79], [-1.83, -5.45, 22.64], [-4.64, -4.59, 22.65], [-5.77, -2.19, 23.31], [-8.44, -2.85, 23.25], [-8.74, -5.01, 24.0], [-7.14, -2.5, 24.22], [-7.02, -1.05, 24.98], [-7.36, -3.88, 25.08], [-2.77, -3.78, 43.47], [-1.56, -1.89, 43.5], [-3.98, -5.65, 41.19], [-2.77, -3.77, 41.19], [-2.77, -3.77, 38.9], [-4.72, -2.52, 38.9], [-1.57, -1.89, 36.62], [-2.77, -3.77, 36.62], [-2.77, -3.77, 34.34], [-0.82, -5.03, 34.34], [-1.55, -1.89, 32.04], [-2.77, -3.77, 32.09], [-2.75, -3.78, 29.89], [-1.56, -1.93, 29.66], [-1.47, -1.76, 27.33], [-4.01, -3.83, 25.66], [-5.93, -4.4, 43.47], [-4.72, -2.52, 43.5], [-6.2, 3.75, 41.19], [-5.93, -4.4, 41.19], [-5.93, -4.4, 38.9], [-7.88, -3.15, 38.9], [-4.72, -2.52, 36.62], [-5.93, -4.4, 36.62], [-5.93, -4.4, 34.34], [-3.98, -5.66, 34.34], [-4.73, -2.51, 32.06], [-5.93, -4.4, 32.07], [-5.95, -4.4, 29.83], [-4.67, -2.56, 29.77], [-4.86, -2.53, 27.42], [-5.94, -4.41, 27.68], [-6.67, -1.27, 43.47], [-5.46, 0.61, 43.5], [-7.88, -3.15, 41.19], [-6.67, -1.26, 41.19], [-6.67, -1.27, 38.9], [-0.82, -5.03, 38.9], [-5.47, 0.61, 36.62], [-6.67, -1.27, 36.62], [-6.67, -1.27, 34.34], [-4.72, -2.52, 34.34], [-5.46, 0.62, 32.06], [-6.67, -1.27, 32.07], [-6.7, -1.26, 29.81], [-5.45, 0.6, 29.82], [-5.39, 0.58, 27.56], [-6.62, -1.27, 27.64], [-2.03, -6.91, 43.47], [-0.82, -5.03, 43.5], [-2.3, 1.24, 41.19], [-2.03, -6.9, 41.19], [-2.03, -6.91, 38.9], [-3.98, -5.66, 38.9], [-0.82, -5.03, 36.62], [-2.03, -6.91, 36.62], [-2.03, -6.91, 34.34], [-7.88, -3.15, 34.34], [-0.82, -5.04, 32.04], [-2.04, -6.9, 32.03], [-2.03, -6.88, 29.61], [-0.87, -5.0, 29.74], [-0.52, -5.13, 26.81], [-2.12, -6.74, 27.12], [-4.26, 2.49, 43.47], [-3.98, -5.66, 43.5], [-5.46, 0.62, 41.19], [-4.25, 2.5, 41.19], [-4.26, 2.49, 38.9], [-6.21, 3.75, 38.9], [-3.98, -5.66, 36.62], [-4.26, 2.49, 36.62], [-4.26, 2.49, 34.34], [-2.31, 1.24, 34.34], [-3.97, -5.66, 32.05], [-4.25, 2.5, 32.07], [-4.25, 2.51, 29.82], [-3.95, -5.62, 29.7], [-4.2, -5.73, 27.34], [-4.3, 2.44, 27.65], [-0.36, -0.02, 43.47], [-7.88, -3.15, 43.5], [-1.56, -1.89, 41.19], [-0.35, -0.01, 41.19], [-0.36, -0.01, 38.9], [-2.31, 1.24, 38.9], [-7.88, -3.15, 36.62], [-0.36, -0.01, 36.62], [-0.36, -0.01, 34.34], [-6.21, 3.75, 34.34], [-7.91, -3.14, 32.05], [-0.36, -0.02, 32.04], [-0.36, -0.0, 29.73], [-7.92, -3.13, 29.76], [-7.81, -3.15, 27.43], [-0.33, 0.09, 27.44], [-3.51, -0.64, 43.47], [-2.3, 1.24, 43.5], [-4.72, -2.52, 41.19], [-3.51, -0.64, 41.19], [-3.52, -0.64, 38.9], [-5.47, 0.61, 38.9], [-2.31, 1.24, 36.62], [-3.52, -0.64, 36.62], [-3.52, -0.64, 34.34], [-1.57, -1.89, 34.34], [-2.3, 1.25, 32.02], [-3.5, -0.64, 32.05], [-3.51, -0.65, 29.75], [-2.29, 1.25, 29.7], [-2.4, 1.21, 27.33], [-3.51, -0.79, 27.52], [-7.41, 1.87, 43.47], [-6.2, 3.75, 43.5], [-0.82, -5.03, 41.19], [-7.41, 1.87, 41.19], [-7.42, 1.87, 38.9], [-1.57, -1.89, 38.9], [-6.21, 3.75, 36.62], [-7.42, 1.87, 36.62], [-7.42, 1.87, 34.34], [-5.47, 0.61, 34.34], [-6.22, 3.74, 32.06], [-7.43, 1.86, 32.04], [-7.41, 1.83, 29.69], [-6.23, 3.74, 29.79], [-6.16, 3.77, 27.5], [-7.39, 1.88, 27.36]], "largest_force_eV_per_A": 0.061}, "notes_on_the_results": {"warnings": ["The joined cell has rearranged, moving an atom of F in NaF by 2.2 Å, and another search could end elsewhere.", "The crystals have begun to react or mix, and the values include that. These atoms have lost at least half of their shortest bonds to their own crystal, and are bonded to the other: 1 F of NaF (from Na to Hf)."]}, "run_times": ["structure search with the learned potential PET-MAD and D3 (272 atoms): 1,038 s on 16 vCPUs (AMD EPYC).", "r²SCAN+rVV10 potentials and edges of a bulk crystal in our DFT code, 2 runs (2 to 12 atoms): 4 to 7 s each on 16 vCPUs (AMD EPYC).", "HSE06 band edges of a bulk crystal in our DFT code, 2 runs (2 to 12 atoms): 6 to 29 s each on 16 vCPUs (AMD EPYC, Intel Xeon).", "r²SCAN+rVV10 relaxation of a slab in our DFT code, 3 runs (128 to 272 atoms): 48 to 524 s each on 16 vCPUs (AMD EPYC, Intel Xeon).", "r²SCAN+rVV10 single point of a slab in our DFT code (272 atoms): 290 s on 60 vCPUs (AMD EPYC).", "r²SCAN+rVV10 single point of a slab in our DFT code, 2 runs (128 to 144 atoms): 48 to 144 s each on 16 vCPUs (AMD EPYC)."]}